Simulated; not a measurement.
{"formula": "Sr5In4Bi5", "space_group": "P4nc", "property": "orbital make-up of the electronic states", "method": {"name": "r²SCAN+rVV10, with Löwdin's projections of the states", "program": "our DFT code", "known_error": "In our tests on 61 crystals, our DFT code and VASP agreed within 0.05 eV on a centre and 1 point on a share nine times in ten, but another choice of orbitals often changes a share by 10 to 60% of itself, and typically moves a centre by 0.1 eV, or by 0.3 for an early metal's d and 0.7 for a metal's p."}, "notes": ["Our DFT code projects the states on free atoms' orbitals, made orthogonal by Löwdin's method, and our own script averages over energy, so counts and shares are approximate.", "A shell's centre is the mean energy of the middle 80% of its filled states, over all its element's atoms, and its marks are the means around their 10% and 90% points. Its count includes its share of the bonds, so a formally empty shell has one too.", "Energies are from the Fermi level, and states are counted down to −17 eV. A shell may have gaps between its marks, so its centre is a mean and needn't be a level. Weight in a distant band can pull a mark far out, and the centre too.", "Densities of states are of both spins, and are converged to about 5%, except beside narrow peaks and in dips. Those at the Fermi level are averaged over about 0.1 eV, so beside a steep edge they take in its tail.", "The rest of the states lies in shells that aren't named, such as most elements' outer s, or in no orbital, as between the atoms. Most metals' empty p shells aren't projected on, so their neighbours' counts and shares take in part of that weight.", "The empty d shell of Sr is projected on for the shares, and not for the counts.", "The d shell of Sr is wide enough to take in part of the neighbours' states, so its weight at the Fermi level can be too high.", "These states are calculated without spin–orbit coupling, which would split Bi 6p and In 5p."], "caution": "The crystal's structure or ground state is in some doubt; see the notes after the results.", "values": {"filled_shells": {"In 5s": {"electrons_per_atom": 1.2, "centre_eV": -5.44, "lower_mark_eV": -8.6, "upper_mark_eV": -2.0}, "In 5p": {"electrons_per_atom": 2.2, "centre_eV": null, "lower_mark_eV": null, "upper_mark_eV": -0.7}, "Bi 6s": {"electrons_per_atom": 1.8, "centre_eV": -10.48, "lower_mark_eV": -10.9, "upper_mark_eV": -7.6}, "Bi 6p": {"electrons_per_atom": 4.2, "centre_eV": -1.67, "lower_mark_eV": -3.9, "upper_mark_eV": -0.4}}, "states_at_the_fermi_level_per_eV_per_atom": 0.63, "mean_states_per_eV_per_atom_in_ranges_from_the_fermi_level": {"−1.5 to 0 eV": 0.69, "−0.3 to 0 eV": 0.58, "0 to 0.3 eV": 0.24, "0 to 1.5 eV": 0.22}, "shares_at_the_fermi_level_percent": {"Bi 6p": 65, "Sr 4d": 17, "In 5p": 10, "In 5s": 4, "Bi 6s": 1, "the rest": 3}, "states_at_the_fermi_level_per_eV_per_atom_of_its_element": {"Sr 4d": 0.31, "In 5s": 0.082, "In 5p": 0.22, "Bi 6s": 0.014, "Bi 6p": 1.14}}, "structure": {"cell": {"a": 10.284, "c": 8.8}, "sites": [["Sr", "2a", 0, 0, 0], ["Sr", "8c", 0.1061, 0.3058, 0.3261], ["In", "8c", 0.0732, 0.8124, 0.6711], ["Bi", "2a", 0, 0, 0.3744], ["Bi", "8c", 0.0995, 0.6876, 0.0028]], "relaxed_in": "r²SCAN+rVV10", "starting_structure": "a guess, made by putting other elements into another crystal's structure, and relaxing or resizing it with learned potentials"}, "ground_state": {"method": "r²SCAN+rVV10", "program": "our DFT code", "energy_above_hull_meV_per_atom": 33, "magnetic_order": "none"}, "notes_on_the_results": {"notes": ["Part of In 5p lies far down, among the s bands, which pull its lower mark down to −9.0 eV, and can pull its centre too, which comes out at −2.86 eV, so neither is given as a value.", "Within 1.5 eV of the Fermi level the density of states, per eV and atom and averaged over about 0.1 eV, is highest (0.86) at −0.90 eV. Within 1.5 eV of the Fermi level it is lowest (0.015) at +0.30 eV.", "The remaining notes are on the crystal's structure and ground state.", "Spin–orbit coupling takes the ground state's density of states at the Fermi level from 0.63 to 0.43 per eV per atom. So large a change may come from a sharp peak, and is then unreliable."]}, "run_times": {"this_property": ["Our DFT code, r²SCAN+rVV10 single point with density of states, 2 runs (28 atoms, 4×4×4 k-mesh, 392-point k-mesh for the density of states): 6.8 to 8.1 min each on 16 vCPUs (Intel Xeon).", "Of these, the runs added for the analysis of the shells (methods run: r²SCAN+rVV10) used 2.2 vCPU-hours.", "Of these, the runs added for the analysis of the Fermi level (methods run: r²SCAN+rVV10) used 1.8 vCPU-hours.", "A calculation may also rest on runs that weren't added for it."]}}